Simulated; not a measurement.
{"film": "amorphous In–Ga–Sn oxide (In:Ga:Sn = 4:1:1)", "defect": "one H in an oxygen vacancy", "series": "Single H atoms in oxygen vacancies in amorphous In–Ga–Sn oxide (In:Ga:Sn = 4:1:1), from site to site", "method": "Plane-wave PAW DFT in our DFT code, at the one k-point (¼, ¼, ¼) and at the film's own fixed lattice. r²SCAN found the structures, with the middle of a smooth cutoff at 330 eV in the searches and then at 540 eV. HSE06, DD-PBE0 and HISS are single points at those structures, at 510 eV. DD-PBE0 has 1/ε∞ = 0.254 of exact exchange, by the film's calculated ε∞, and HISS is a double range-separated hybrid. An even number of electrons was relaxed without spin, and then tested for a lower magnetic state in r²SCAN, but in the hybrids only at saddles with a narrow gap. \"HSE06, relaxed\" is no single point, but has each structure converged again in HSE06. At each charge DFT relaxed starting structures about the site, and for a full shell that stayed there a learned potential proposed more. The lowest form at the site was taken, which needn't be the lowest in the cell. Where hops were searched, it then settled, step by step, into any lower minimum that it reaches with its electrons kept, either over less than 0.2 eV or, if that minimum is no hop away, by a way no higher than its lowest hop. Values are for the settled form unless they say otherwise. Only forms with the H on metal were searched, and a hydroxyl beside trapped electrons may lie lower, as one did by 1.1 eV in r²SCAN in a cell of amorphous SnO₂. Further electrons count as the defect's if a metal within 4.2 Å of the H has a good share of them, so their trap may be a new bond beside it. Some starts at −1 moved metals, an O or the H by 1 to 3 Å to make room for one, and how fast such a form arises is unknown. The learned potential followed up only the first round of those starts, and only where that gave a new or lower form. A hop moves an O or H by over 1.5 Å to another site, or changes what an H is bonded to. It keeps any trapped electrons at every minimum and saddle on its way, and in r²SCAN has a barrier back of at least 0.15 eV. Its barrier is r²SCAN's highest saddle over the start, with no zero-point energy or correction for images. Where it has several, those within 0.1 eV of that one were tested too, and some lower ones, as where its prefactor is large. Its rate adds the waiting time over any of them that lengthens the wait by a quarter or more in some method. An untested one may still be the slowest. A rate is along that one way, and counts no time in any minimum but the start. A hop's end may fall further. A single hop may be undone, so these aren't the activation energies of diffusion. Climbing-image nudged elastic bands (NEBs) ran towards the likeliest neighbouring minima. A saddle was sought at each hump, and any that converged was relaxed down both sides, until saddles, or NEBs with no hump, joined the two ends, or a few rounds had run. The lowest hops found are given, with each sort of end in turn. Rates are from harmonic transition-state theory with quantum modes and no thermal expansion, times Skodje and Truhlar's tunnelling factor for a parabolic barrier. A prefactor is one saddle's rate divided by exp(−barrier/kT), so it includes the zero-point energy, which the barrier leaves out. Every method's rate has r²SCAN's prefactor, in which any other mode within 15 cm⁻¹ of zero counts as 15. The modes are the whole cell's, at the lower cutoff. Structures and charges are r²SCAN's. A metal counts as bonded to O and to H within 2.65 and 2.45 Å for In, 2.35 and 2.2 Å for Ga and 2.6 and 2.35 Å for Sn. A bond to O is broken or made if it passes that by 0.15 Å on both sides. Coordinates are in Å from the O, the vacant site, the H or the middle of two H.", "film's_making": "The film is modelled by 6 cubic and periodic cells of 155 atoms, with no surface and no hydrogen of their own. They're fully oxidised (In at +3, Ga at +3, Sn at +4), so no cation dopes them, and they have no carriers. A learned potential cooled each from a melt, at 30 K/ps from 1,900 to 700 K, at no pressure. Its cations began mixed at random, and cells so small can't show whether they would separate. r²SCAN relaxed the cells to zero pressure, though a cube keeps a shear stress, mostly of 1 to 2 GPa, and aged them: it put a vacancy (neutral, and +2) or a proton at each O, or a hydride beside each metal atom, relaxed, undid that and relaxed again, and kept forms that were over 0.04 eV lower with no O–O or metal–metal bond. A wider search can still find lower ones. A sputtered or ALD film isn't made so, and its structure may differ.", "known_errors": "A random sample of defects was repeated, across some tens of amorphous oxides of In or Sn with various other cations. At the same structures, 55 r²SCAN barriers differed in VASP by 0.04 eV (root mean square; 5% of their mean). Against the RPA at the same structures, 227 barriers differed by 14% of their mean in r²SCAN, 8% in HSE06, 7% in DD-PBE0 and 18% in HISS (root mean squares). On average r²SCAN's were 7% lower, and HISS's 7% higher. The following tests are of the same methods in amorphous In–Ga–Zn oxides, and not in this film. At 34 sites r²SCAN's search was repeated with twice the effort and another seed. Of their 50 lowest barriers, 37 stayed within 0.05 eV. The rest moved by a median of 24%, and three several-fold, mostly as the defect began in another form. At the full cutoff and with opposite finite differences, 12 hops' r²SCAN prefactors moved by 0.08 of a decade (root mean square; 20%), but the harmonic approximation itself wasn't tested. Converged again in cells eight times as large, in r²SCAN at the lower cutoff, 61 barriers moved by 0.10 eV (root mean square; 12% of their mean), and most where the defect rearranges the film widely. Nine more had saddles whose filled level lay over r²SCAN's conduction edge or within 0.3 eV of it, and at least four of those ionised. Even with their electrons kept at the defect, the nine fell by 25% on average (17% in HSE06 at those structures), and two by over 75%.", "lab_check": "Nothing that this method gives for defects in this film has been checked against measurements. Against six measured amorphous oxides with Sn or Mg, HSE06's gaps were on average 31% too narrow, and HISS's and DD-PBE0's 12 and 15% off (root mean squares). What follows is of the same method in oxides of In, Ga and Zn alone. We found no measured barrier or rate that is known to be this defect's, so these values are unchecked. Models of films' anneals and transistors' drift that were built on like calculations have missed their tests against measurements.", "cell": {"atoms": "In40 Ga10 Sn10 O95", "side_Å": 12.74, "film's_density_g/cm³": 6.61}, "site": "cell 2, site 96 (In2Ga), an O that was chosen at random, apart from its cell's others", "charges": [{"charge": "+1", "start": {"vacant_O_site_in_the_perfect_film": {"its_metals_(and_how_many_O_each_has)": "Ga at 1.86 Å (4 O), In at 2.03 Å (5 O), In at 2.07 Å (5 O)", "Bader_charge_e": -1.29, "electron's_potential_energy_over_the_mean_at_O_eV": -0.34}, "hydrogen_is": "H on metal", "hydrogen": [{"nearest_O_Å": 2.772, "its_metals": "In at 1.78 Å (4 O), In at 1.90 Å (5 O)", "Bader_charge_e": -0.42}]}, "search": "36 relaxations at neighbouring places, 22 NEBs and 30 saddles", "hops": [{"hop": "from H on metal to a hydroxyl", "saddles_on_the_way": 1, "H_moves_Å": [2.13], "film's_change": {"furthest_move": "O by 0.60 Å", "move_over_0.5_Å": "1 O"}, "saddle": {"its_unstable_mode_moves_most": "H", "hydrogen": [{"nearest_O_Å": 1.438, "next_O_Å": 2.88, "between_those_O_Å": 2.72, "nearest_O's_metals": "In at 2.09 Å (6 O), In at 2.10 Å (5 O), In at 2.18 Å (7 O)", "its_metals": "In at 2.03 Å (4 O), In at 2.07 Å (5 O)", "Bader_charge_e": 0.0}], "atoms_within_3.5_Å_of_the_moving_H_xyz": "H 0.00 0.00 0.00; O -1.02 1.01 0.03; In 1.34 -1.51 0.26; In 0.62 1.55 1.22; In -2.77 -0.13 0.16; O 0.93 2.43 -1.25; O -0.11 0.53 -2.94; O 0.22 -2.30 -1.94; O -2.11 -2.05 -0.72; In -1.29 2.31 -1.70; O 0.03 0.56 3.14; Ga 1.66 1.29 -2.51; O 0.48 -3.39 0.61", "imaginary_wavenumber_cm⁻¹": 1266}, "end": {"hydrogen_is": "a hydroxyl", "hydrogen": [{"nearest_O_Å": 0.98, "next_O_Å": 2.19, "between_those_O_Å": 2.94, "nearest_O's_metals": "In at 2.17 Å (6 O), In at 2.19 Å (6 O), In at 2.25 Å (5 O)", "Bader_charge_e": 0.59}], "trapped_electrons": {"of_the_highest_filled_level": "In with 5 O has 13% (and gains 0.56 e), In with 3 O has 13% (and gains 0.55 e)", "closest_of_those_metals": "In–In at 2.92 Å, against 3.65 in the perfect film"}}, "end_over_the_start_eV": {"r²SCAN": -0.28, "HSE06": -0.41, "DD-PBE0": -0.41, "HISS": -0.35, "HSE06, relaxed": -0.39}, "barrier_eV": {"r²SCAN": 1.03, "HSE06": 1.03, "DD-PBE0": 1.04, "HISS": 1.22, "HSE06, relaxed": 1.04}, "barrier's_range_across_methods": {"eV": 0.19, "percent_of_their_mean": 18}, "zero-point_change_eV": -0.05, "rates": {"100 °C": {"prefactor_THz": 77.0, "log10_of_the_rate_per_second": {"r²SCAN": 0.0, "HSE06": 0.0, "DD-PBE0": -0.2, "HISS": -2.6, "HSE06, relaxed": -0.1}, "range_in_decades": 2.6, "H's_rate_over_D's": 3.9}, "250 °C": {"prefactor_THz": 26.0, "log10_of_the_rate_per_second": {"r²SCAN": 3.5, "HSE06": 3.5, "DD-PBE0": 3.4, "HISS": 1.7, "HSE06, relaxed": 3.4}, "range_in_decades": 1.9, "H's_rate_over_D's": 2.2}, "400 °C": {"prefactor_THz": 17.0, "log10_of_the_rate_per_second": {"r²SCAN": 5.6, "HSE06": 5.5, "DD-PBE0": 5.4, "HISS": 4.1, "HSE06, relaxed": 5.5}, "range_in_decades": 1.4, "H's_rate_over_D's": 1.9}}}, {"hop": "from H on metal to a hydroxyl", "saddles_on_the_way": 1, "H_moves_Å": [3.21], "film's_change": {"furthest_move": "In by 0.90 Å", "move_over_0.5_Å": "2 In and 1 O", "bonds_broken": "1 In–O", "bonds_made": "1 In–O"}, "saddle": {"its_unstable_mode_moves_most": "H", "hydrogen": [{"nearest_O_Å": 1.525, "its_metals": "In at 2.02 Å (4 O), In at 2.18 Å (3 O)", "Bader_charge_e": -0.09}], "atoms_within_3.5_Å_of_the_moving_H_xyz": "H 0.00 0.00 0.00; O -0.51 0.38 1.39; In 0.20 1.71 -1.05; In 0.96 -1.42 -1.34; In 1.62 0.11 2.09; O -1.71 1.56 -1.74; O 2.39 -1.75 0.15; In -2.32 -1.05 1.82; O 1.07 -1.90 2.46; O -0.19 3.33 0.29; O -3.22 -1.11 -0.02; O 0.01 -3.25 -1.15", "imaginary_wavenumber_cm⁻¹": 1245}, "end": {"hydrogen_is": "a hydroxyl", "hydrogen": [{"nearest_O_Å": 0.978, "next_O_Å": 2.2, "between_those_O_Å": 3.12, "nearest_O's_metals": "In at 2.30 Å (5 O), In at 2.38 Å (5 O), In at 2.43 Å (5 O)", "Bader_charge_e": 0.58}], "trapped_electrons": {"of_the_highest_filled_level": "In with 4 O has 15% (and gains 0.61 e), In with 3 O has 14% (and gains 0.55 e)", "closest_of_those_metals": "In–In at 2.90 Å, against 3.65 in the perfect film"}}, "end_over_the_start_eV": {"r²SCAN": -0.42, "HSE06": -0.62, "DD-PBE0": -0.63, "HISS": -0.69, "HSE06, relaxed": -0.59}, "barrier_eV": {"r²SCAN": 1.08, "HSE06": 1.1, "DD-PBE0": 1.11, "HISS": 1.28, "HSE06, relaxed": 1.12}, "barrier's_range_across_methods": {"eV": 0.19, "percent_of_their_mean": 17}, "zero-point_change_eV": -0.06, "rates": {"100 °C": {"prefactor_THz": 84.0, "log10_of_the_rate_per_second": {"r²SCAN": -0.7, "HSE06": -0.9, "DD-PBE0": -1.1, "HISS": -3.3, "HSE06, relaxed": -1.3}, "range_in_decades": 2.6, "H's_rate_over_D's": 3.8}, "250 °C": {"prefactor_THz": 29.0, "log10_of_the_rate_per_second": {"r²SCAN": 3.0, "HSE06": 2.9, "DD-PBE0": 2.7, "HISS": 1.2, "HSE06, relaxed": 2.6}, "range_in_decades": 1.9, "H's_rate_over_D's": 2.2}, "400 °C": {"prefactor_THz": 19.0, "log10_of_the_rate_per_second": {"r²SCAN": 5.2, "HSE06": 5.1, "DD-PBE0": 5.0, "HISS": 3.7, "HSE06, relaxed": 4.9}, "range_in_decades": 1.5, "H's_rate_over_D's": 1.9}}}, {"hop": "H moves among the metals", "saddles_on_the_way": 1, "H_moves_Å": [3.16], "film's_change": {"furthest_move": "O by 0.60 Å", "move_over_0.5_Å": "1 O"}, "saddle": {"its_unstable_mode_moves_most": "H", "hydrogen": [{"nearest_O_Å": 2.542, "its_metals": "In at 1.99 Å (4 O), In at 2.34 Å (4 O)", "Bader_charge_e": -0.37}], "atoms_within_3.5_Å_of_the_moving_H_xyz": "H 0.00 0.00 0.00; In -1.34 0.11 1.46; In 1.67 -0.44 -1.58; O 0.69 2.19 1.09; O 0.79 -2.23 -1.27; O -2.78 0.16 -0.11; O 1.92 -0.50 2.34; O 3.09 -0.37 -0.06; In -2.28 1.28 -1.74; O -1.74 -0.71 -2.57; O -0.70 2.58 -1.81; In 0.96 3.15 -0.82", "imaginary_wavenumber_cm⁻¹": 305}, "end": {"hydrogen_is": "H on metal", "hydrogen": [{"nearest_O_Å": 2.713, "its_metals": "In at 1.73 Å (4 O)", "Bader_charge_e": -0.32}]}, "end_over_the_start_eV": {"r²SCAN": 1.61, "HSE06": 1.57, "DD-PBE0": 1.58, "HISS": 1.65, "HSE06, relaxed": 1.55}, "barrier_eV": {"r²SCAN": 1.78, "HSE06": 1.79, "DD-PBE0": 1.8, "HISS": 1.94, "HSE06, relaxed": 1.81}, "barrier's_range_across_methods": {"eV": 0.16, "percent_of_their_mean": 9}, "zero-point_change_eV": -0.06, "rates": {"100 °C": {"prefactor_THz": 40.0, "log10_of_the_rate_per_second": {"r²SCAN": -10.4, "HSE06": -10.6, "DD-PBE0": -10.8, "HISS": -12.6, "HSE06, relaxed": -10.8}, "range_in_decades": 2.2, "H's_rate_over_D's": 2.0}, "250 °C": {"prefactor_THz": 25.0, "log10_of_the_rate_per_second": {"r²SCAN": -3.7, "HSE06": -3.9, "DD-PBE0": -4.0, "HISS": -5.3, "HSE06, relaxed": -4.0}, "range_in_decades": 1.6, "H's_rate_over_D's": 1.6}, "400 °C": {"prefactor_THz": 20.0, "log10_of_the_rate_per_second": {"r²SCAN": 0.0, "HSE06": -0.1, "DD-PBE0": -0.2, "HISS": -1.2, "HSE06, relaxed": -0.2}, "range_in_decades": 1.2, "H's_rate_over_D's": 1.5}}}]}], "note_on_the_runs": "A run of rough relaxations has up to four, with the time of all and the steps of the longest.", "run_times": ["rough r²SCAN relaxations of a search, in our DFT code, 9 runs (155 atoms): 394 to 2,340 s each on 4 vCPUs (AMD EPYC, Intel Xeon).", "rough r²SCAN bands, with their saddles and descents, in our DFT code, 22 runs (155 atoms): 617 to 11,519 s each on 4 vCPUs (AMD EPYC, Intel Xeon).", "r²SCAN saddle search and single point, in our DFT code, 3 runs (155 atoms): 257 to 760 s each on 8 vCPUs (AMD EPYC, Intel Xeon).", "single points in HSE06, DD-PBE0, HISS, with the search for lower states, in our DFT code, 6 runs (155 atoms): 40 to 75 s each on one H100.", "HSE06 saddle search and single point, in our DFT code, 3 runs (155 atoms): 32 to 40 s each on one H100.", "r²SCAN relaxation and single point, in our DFT code, 3 runs (155 atoms): 189 to 431 s each on 8 vCPUs (AMD EPYC, Intel Xeon).", "HSE06 relaxation and single point, in our DFT code, 3 runs (155 atoms): 34 to 51 s each on one H100.", "the whole cell's rough r²SCAN force constants, by finite differences, in our DFT code, 4 runs (155 atoms): 171 to 201 s each on one H100."]}